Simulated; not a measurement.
{"series": "Thermal ALD on RhAl(110) from Rh(acac)(CO)2", "what_changes": "the co-reactant", "about": "These values are gathered from the members' own records, and the series may have further members that aren't given here. A pair of members is compared in the methods that have both. The methods disagree on it if two put it in opposite orders, each by more than any stated margin, and it's otherwise too close to tell if one is within that margin. Signs are counted likewise. A percentage is null where the mean size is within the margin. Agreement between methods doesn't show that they're right.", "quantities": [{"quantity": "the lowest temperature at which the film grows, limited or not, in K", "methods_and_checks": ["Our own mean-field simulations of thermal ALD on one face of the film, every 25 °C from 50 to 650 °C, with rate constants from plane-wave DFT: rev-vdW-DF2's structures and vibrations, and each functional's single points. Doses are 10 Pa of the precursor for 2 s and 100 Pa of each co-reactant for 10 s. optB88-vdW is close kin to rev-vdW-DF2, and RPBE has no dispersion, which can give a molecule a false barrier to landing. The model has only the film's own surface and buries free carbon only where a quantity says so, so it can miss the decomposition that ends a real window. It assumes that by-products never return, so that an uphill cycle can run, that a dose of Si or B limits itself, and that just one layer of a compound film can react in a cycle, and mixes freely. It also assumes that H and a co-reactant's own species don't crowd the precursor's, though in DFT's layers they do. Many windows rest on that, so a note gives rev-vdW-DF2's value with shared crowding where it differs. Each cycle has its own list of steps, whose choice can change a carbon-bearing precursor's growth hundreds of times, and decide whether there is any. A full layer can jam, since a step's products need their whole size in it, which can give a false lack of growth. Growth can be very sensitive to those sizes: making one residue 7% smaller cut one cycle's a hundredfold, and giving fragments that differ only in H their own sizes, in place of one, moved some onsets by over 200 K, in several functionals alike. Growth counts as the film's where it's near its composition, the precursor doesn't go on depositing with its residues, and no one foreign solid stays favoured, with over one atom a nm² of its foreign elements on the face, through all the doses (in unlimited growth, the precursor's) of the last cycle, or of most of the last ones where they swing. One usually is after some dose, so a real film may be impure. Growth doesn't count as self-limited where a longer dose of the precursor, or of a co-reactant with Al or Zn, was found to raise the deposit steeply, to several layers. All four functionals put every checked deposition from a halide, a carbonyl or RuO4 too far uphill, by about half of its enthalpy's mean size, so a lack of growth, or etching, may be false even where they agree. This model missed our pass mark against published processes (70% of each outcome right, and temperatures within 50 K, better than guessing their median and 75% in order). So did an earlier version, whose cases guided its changes. It ran at its own doses, on flat faces, and is fitted to no case, but wasn't built blind to any. Growth counted, self-limited or not, at any temperature that the paper tried, unless one foreign solid stayed favoured. The figures are rev-vdW-DF2's. Its new cases are too few for a pass. Of 6 processes that grew the metal, it grew it in 3, but all of those are just old cases with one more dose. In 6 that grew an oxide or a nitride, it grew no metal, but nothing else either. For 7 precursors, its temperatures of decomposition were a mean 219 K from the published ones (42% of the absolute temperature; +162 K with its sign), or 120 K (23%; +40 K) if their carbon can become graphite, against 85 K for guessing their median. Many of the published ones are only upper bounds, and one is disputed. On the old cases, which are no test of the changes, it grew the metal in 19 of the 24 that did (RPBE in 4, and rev-vdW-DF2 in 2 if every adsorbate crowds every other), and wrongly in 3 of the 11 that didn't. It was off by 78 K (16%; +58 K) in 18 lowest reported temperatures of growth, against 47 K for guessing, and by 267 K (50%; +255 K) in 8 of decomposition, or 126 K (24%; +37 K) with graphite, against 86 K. Temperatures outside 50 to 650 °C count as those ends, and without graphite 9 of the 15 precursors didn't decompose below 650 °C. Most of the processes that grew the metal burn the ligands of Ru, Rh or Ir, and none confirms the model's growth from a chloride, or of a silicide or an aluminide. The model also missed our pass mark on published processes for Co, Cu, Ni, Pt, W and four nitrides, with no silicide or aluminide among them. They were listed beforehand, but the model was then changed after runs on closely related cycles, and a few weren't calculated. In rev-vdW-DF2 it grew the metal in 13 of 15 that did (7 if every adsorbate crowds every other, and 4 in RPBE), though two of those were only a Cu precursor's own decomposition. The count stayed at 13 until more of nitrogen's steps were added, which made it 14, but that came after these results had been seen, so the gain is no test. It grew the metal in just 2 of 12 more that had been set aside as poorer tests. It grew a conducting nitride in 2 of 10 that did, and only from 450 °C. Of 28 that gave an oxide, another nitride or nothing, it wrongly grew the conductor in 11 (4 with that crowding), and nothing in 14. With O₂ or O₃ as the only co-reactant, all 12 processes of Co, Cu, Ni and W really gave oxides, but it gave the metal in 7. It was off by a mean 122 K (23% of the absolute temperature; +89 K with its sign) in 11 lowest reported temperatures of growth, most of all on the nitrides, against 79 K for guessing their median. In 11 temperatures of decomposition, many only bounds and none on Cu or Ni, it was off by 264 K (51%; +264 K), or 135 K (26%; +84 K) with graphite, against 66 K. Those figures count as 650 °C the 2 that didn't grow below that, and the 7 that didn't decompose (1 with graphite)."], "members": [{"member": "Al(C2H5)3", "note": "None up to 923 K in rev-vdW-DF2, r²SCAN+rVV10, optB88-vdW and RPBE. The precursor's carbon has no sink in the model's main runs, so any that stays shuts the face, and limits the growth by assumption. A lack of deposition by the precursor alone, or a window's upper end, is therefore no sign that it's stable. In the other limit, if its carbon can also become graphite with no barrier, which may be too easy, the precursor alone still stops up to 650 °C in rev-vdW-DF2. Other residues, or fragments that don't reach bare C, can still shut the face, so that is no sign of stability either. Near or below the simulated amounts of O*, DFT's layers rebuild the face or react, so their saturation is unsure, and a real face may go on reacting."}, {"member": "Al(CH3)2Cl and then H2", "note": "None up to 923 K in r²SCAN+rVV10. With shared crowding, 823 K. The cycles already deposit from 373 K in rev-vdW-DF2 (solid Al2O3), 398 K in r²SCAN+rVV10 (solid Al2O3), 348 K in optB88-vdW (solid Al2O3) and 598 K in RPBE (solid Al2O3), and only the favouring of that solid keeps this from counting. How much of it would form wasn't calculated. The precursor's carbon has no sink in the model's main runs, so any that stays shuts the face, and limits the growth by assumption. A lack of deposition by the precursor alone, or a window's upper end, is therefore no sign that it's stable. In the other limit, if its carbon can also become graphite with no barrier, which may be too easy, the precursor alone still stops up to 650 °C in rev-vdW-DF2. Other residues, or fragments that don't reach bare C, can still shut the face, so that is no sign of stability either. At 75 and 225 to 250 °C in rev-vdW-DF2; 175 to 200 and 250 to 275 °C in r²SCAN+rVV10; 150 to 175 and 325 to 350 °C in optB88-vdW the cycles don't settle, but swing, and their mean is given. Such swings need the model's uniform layer, and may not be real. Near or below the simulated amounts of O*, DFT's layers rebuild the face or react, so their saturation is unsure, and a real face may go on reacting.", "rev-vdW-DF2": 698.0, "optB88-vdW": 698.0, "RPBE": 748.0}, {"member": "Al(CH3)3", "note": "None up to 923 K in rev-vdW-DF2, r²SCAN+rVV10, optB88-vdW and RPBE. The cycles already deposit from 498 K in rev-vdW-DF2 (solid C), and only the favouring of that solid keeps this from counting. How much of it would form wasn't calculated. The precursor's carbon has no sink in the model's main runs, so any that stays shuts the face, and limits the growth by assumption. A lack of deposition by the precursor alone, or a window's upper end, is therefore no sign that it's stable. In the other limit, if its carbon can also become graphite with no barrier, which may be too easy, the precursor alone still stops up to 650 °C in rev-vdW-DF2. Other residues, or fragments that don't reach bare C, can still shut the face, so that is no sign of stability either. At 350 to 400 °C in r²SCAN+rVV10; 225 °C in optB88-vdW the cycles don't settle, but swing, and their mean is given. Such swings need the model's uniform layer, and may not be real. Near or below the simulated amounts of O*, DFT's layers rebuild the face or react, so their saturation is unsure, and a real face may go on reacting."}, {"member": "Al(CH3)3 and then H2", "note": "None up to 923 K in rev-vdW-DF2, r²SCAN+rVV10, optB88-vdW and RPBE. The cycles already deposit from 523 K in rev-vdW-DF2 (solid Al2O3), 548 K in r²SCAN+rVV10 (solid Al2O3) and 473 K in optB88-vdW (solid Al2O3), and only the favouring of that solid keeps this from counting. How much of it would form wasn't calculated. The precursor's carbon has no sink in the model's main runs, so any that stays shuts the face, and limits the growth by assumption. A lack of deposition by the precursor alone, or a window's upper end, is therefore no sign that it's stable. In the other limit, if its carbon can also become graphite with no barrier, which may be too easy, the precursor alone still stops up to 650 °C in rev-vdW-DF2. Other residues, or fragments that don't reach bare C, can still shut the face, so that is no sign of stability either. Growth counts as self-limited at 400 and 475 °C in rev-vdW-DF2; 475 to 550 °C in optB88-vdW, but may not be saturated, since at up to 100 K less the deposit rises steeply with a longer dose. At 175 to 200 and 275 to 300 °C in rev-vdW-DF2; 150 to 175 and 225 to 400 °C in optB88-vdW the cycles don't settle, but swing, and their mean is given. Such swings need the model's uniform layer, and may not be real. Near or below the simulated amounts of O*, DFT's layers rebuild the face or react, so their saturation is unsure, and a real face may go on reacting."}, {"member": "Al(CH3CH(CH2)CH3)3", "note": "None up to 923 K in rev-vdW-DF2, r²SCAN+rVV10, optB88-vdW and RPBE. The precursor's carbon has no sink in the model's main runs, so any that stays shuts the face, and limits the growth by assumption. A lack of deposition by the precursor alone, or a window's upper end, is therefore no sign that it's stable. In the other limit, if its carbon can also become graphite with no barrier, which may be too easy, the precursor alone still stops up to 650 °C in rev-vdW-DF2. Other residues, or fragments that don't reach bare C, can still shut the face, so that is no sign of stability either. Near or below the simulated amounts of O*, DFT's layers rebuild the face or react, so their saturation is unsure, and a real face may go on reacting."}, {"member": "Al(N(CH3)2)3 and then H2", "note": "None up to 923 K in rev-vdW-DF2, r²SCAN+rVV10, optB88-vdW and RPBE. The cycles already deposit from 398 K in rev-vdW-DF2 (solid Al2O3), 548 K in r²SCAN+rVV10 (solid Al2O3) and 373 K in optB88-vdW (solid Al2O3), and only the favouring of that solid keeps this from counting. How much of it would form wasn't calculated. The precursor's carbon has no sink in the model's main runs, so any that stays shuts the face, and limits the growth by assumption. A lack of deposition by the precursor alone, or a window's upper end, is therefore no sign that it's stable. In the other limit, if its carbon can also become graphite with no barrier, which may be too easy, the precursor alone still stops up to 650 °C in rev-vdW-DF2. Other residues, or fragments that don't reach bare C, can still shut the face, so that is no sign of stability either. At 325 to 400 °C in rev-vdW-DF2; 200 to 225 and 325 to 400 °C in r²SCAN+rVV10 the cycles don't settle, but swing, and their mean is given. Such swings need the model's uniform layer, and may not be real. In rev-vdW-DF2 at 400 °C a dose converts or removes nearly all of the main solid in the one layer within reach, so with a deeper reach it might go on. Near or below the simulated amounts of O*, DFT's layers rebuild the face or react, so their saturation is unsure, and a real face may go on reacting."}, {"member": "AlCl3 and then H2", "note": "None up to 923 K in rev-vdW-DF2, r²SCAN+rVV10, optB88-vdW and RPBE. The cycles already deposit from 523 K in rev-vdW-DF2 (solid Al2O3), 523 K in optB88-vdW (solid Al2O3) and 623 K in RPBE (solid Al2O3), and only the favouring of that solid keeps this from counting. How much of it would form wasn't calculated. The precursor's carbon has no sink in the model's main runs, so any that stays shuts the face, and limits the growth by assumption. A lack of deposition by the precursor alone, or a window's upper end, is therefore no sign that it's stable. In the other limit, if its carbon can also become graphite with no barrier, which may be too easy, the precursor alone still stops up to 650 °C in rev-vdW-DF2. Other residues, or fragments that don't reach bare C, can still shut the face, so that is no sign of stability either. Near or below the simulated amounts of O*, DFT's layers rebuild the face or react, so their saturation is unsure, and a real face may go on reacting."}, {"member": "AlH(CH3)2", "note": "None up to 923 K in rev-vdW-DF2, r²SCAN+rVV10, optB88-vdW and RPBE. The precursor's carbon has no sink in the model's main runs, so any that stays shuts the face, and limits the growth by assumption. A lack of deposition by the precursor alone, or a window's upper end, is therefore no sign that it's stable. In the other limit, if its carbon can also become graphite with no barrier, which may be too easy, the precursor alone still stops up to 650 °C in rev-vdW-DF2. Other residues, or fragments that don't reach bare C, can still shut the face, so that is no sign of stability either. Near or below the simulated amounts of O*, DFT's layers rebuild the face or react, so their saturation is unsure, and a real face may go on reacting."}, {"member": "AlH3(N(CH3)3)", "note": "None up to 923 K in rev-vdW-DF2, r²SCAN+rVV10, optB88-vdW and RPBE. The precursor's carbon has no sink in the model's main runs, so any that stays shuts the face, and limits the growth by assumption. A lack of deposition by the precursor alone, or a window's upper end, is therefore no sign that it's stable. In the other limit, if its carbon can also become graphite with no barrier, which may be too easy, the precursor alone still stops up to 650 °C in rev-vdW-DF2. Other residues, or fragments that don't reach bare C, can still shut the face, so that is no sign of stability either. In rev-vdW-DF2 at 325 and 400 °C a dose converts or removes nearly all of the main solid in the one layer within reach, so with a deeper reach it might go on. Near or below the simulated amounts of O*, DFT's layers rebuild the face or react, so their saturation is unsure, and a real face may go on reacting."}, {"member": "AlI3 and then H2", "note": "None up to 923 K in optB88-vdW. The cycles already deposit from 398 K in rev-vdW-DF2 (solid Al2O3), 448 K in r²SCAN+rVV10 (solid Al2O3), 573 K in optB88-vdW (solid Al2O3) and 623 K in RPBE (solid Al2O3), and only the favouring of that solid keeps this from counting. How much of it would form wasn't calculated. The precursor's carbon has no sink in the model's main runs, so any that stays shuts the face, and limits the growth by assumption. A lack of deposition by the precursor alone, or a window's upper end, is therefore no sign that it's stable. In the other limit, if its carbon can also become graphite with no barrier, which may be too easy, the precursor alone still stops up to 650 °C in rev-vdW-DF2. Other residues, or fragments that don't reach bare C, can still shut the face, so that is no sign of stability either. Near or below the simulated amounts of O*, DFT's layers rebuild the face or react, so their saturation is unsure, and a real face may go on reacting.", "rev-vdW-DF2": 823.0, "r²SCAN+rVV10": 848.0, "RPBE": 773.0}], "agreement": {"margin": 25.0, "all methods but RPBE": {"on_each_member's_sign": {"agree": 2, "disagree": 0}, "on_each_pair's_order": {"agree": 0, "disagree": 0}}, "all methods": {"on_each_member's_sign": {"agree": 2, "disagree": 0}, "on_each_pair's_order": {"agree": 0, "disagree": 0, "too_close_to_tell": 1}}, "RPBE against rev-vdW-DF2": {"on_each_member's_sign": {"agree": 2, "disagree": 0}, "on_each_pair's_order": {"agree": 0, "disagree": 0, "too_close_to_tell": 1}, "mean_difference": 0.0, "mean_absolute_difference_as_percent_of_the_mean_size": 6.6, "mean_absolute_difference_in_changes_between_members_as_percent_of_their_mean_size": 80.0}}}, {"quantity": "the width of the film's window of self-limited growth up to 400 °C, in K (25 for each temperature in it)", "methods_and_checks": ["Our own mean-field simulations of thermal ALD on one face of the film, every 25 °C from 50 to 650 °C, with rate constants from plane-wave DFT: rev-vdW-DF2's structures and vibrations, and each functional's single points. Doses are 10 Pa of the precursor for 2 s and 100 Pa of each co-reactant for 10 s. optB88-vdW is close kin to rev-vdW-DF2, and RPBE has no dispersion, which can give a molecule a false barrier to landing. The model has only the film's own surface and buries free carbon only where a quantity says so, so it can miss the decomposition that ends a real window. It assumes that by-products never return, so that an uphill cycle can run, that a dose of Si or B limits itself, and that just one layer of a compound film can react in a cycle, and mixes freely. It also assumes that H and a co-reactant's own species don't crowd the precursor's, though in DFT's layers they do. Many windows rest on that, so a note gives rev-vdW-DF2's value with shared crowding where it differs. Each cycle has its own list of steps, whose choice can change a carbon-bearing precursor's growth hundreds of times, and decide whether there is any. A full layer can jam, since a step's products need their whole size in it, which can give a false lack of growth. Growth can be very sensitive to those sizes: making one residue 7% smaller cut one cycle's a hundredfold, and giving fragments that differ only in H their own sizes, in place of one, moved some onsets by over 200 K, in several functionals alike. Growth counts as the film's where it's near its composition, the precursor doesn't go on depositing with its residues, and no one foreign solid stays favoured, with over one atom a nm² of its foreign elements on the face, through all the doses (in unlimited growth, the precursor's) of the last cycle, or of most of the last ones where they swing. One usually is after some dose, so a real film may be impure. Growth doesn't count as self-limited where a longer dose of the precursor, or of a co-reactant with Al or Zn, was found to raise the deposit steeply, to several layers. All four functionals put every checked deposition from a halide, a carbonyl or RuO4 too far uphill, by about half of its enthalpy's mean size, so a lack of growth, or etching, may be false even where they agree. This model missed our pass mark against published processes (70% of each outcome right, and temperatures within 50 K, better than guessing their median and 75% in order). So did an earlier version, whose cases guided its changes. It ran at its own doses, on flat faces, and is fitted to no case, but wasn't built blind to any. Growth counted, self-limited or not, at any temperature that the paper tried, unless one foreign solid stayed favoured. The figures are rev-vdW-DF2's. Its new cases are too few for a pass. Of 6 processes that grew the metal, it grew it in 3, but all of those are just old cases with one more dose. In 6 that grew an oxide or a nitride, it grew no metal, but nothing else either. For 7 precursors, its temperatures of decomposition were a mean 219 K from the published ones (42% of the absolute temperature; +162 K with its sign), or 120 K (23%; +40 K) if their carbon can become graphite, against 85 K for guessing their median. Many of the published ones are only upper bounds, and one is disputed. On the old cases, which are no test of the changes, it grew the metal in 19 of the 24 that did (RPBE in 4, and rev-vdW-DF2 in 2 if every adsorbate crowds every other), and wrongly in 3 of the 11 that didn't. It was off by 78 K (16%; +58 K) in 18 lowest reported temperatures of growth, against 47 K for guessing, and by 267 K (50%; +255 K) in 8 of decomposition, or 126 K (24%; +37 K) with graphite, against 86 K. Temperatures outside 50 to 650 °C count as those ends, and without graphite 9 of the 15 precursors didn't decompose below 650 °C. Most of the processes that grew the metal burn the ligands of Ru, Rh or Ir, and none confirms the model's growth from a chloride, or of a silicide or an aluminide. The model also missed our pass mark on published processes for Co, Cu, Ni, Pt, W and four nitrides, with no silicide or aluminide among them. They were listed beforehand, but the model was then changed after runs on closely related cycles, and a few weren't calculated. In rev-vdW-DF2 it grew the metal in 13 of 15 that did (7 if every adsorbate crowds every other, and 4 in RPBE), though two of those were only a Cu precursor's own decomposition. The count stayed at 13 until more of nitrogen's steps were added, which made it 14, but that came after these results had been seen, so the gain is no test. It grew the metal in just 2 of 12 more that had been set aside as poorer tests. It grew a conducting nitride in 2 of 10 that did, and only from 450 °C. Of 28 that gave an oxide, another nitride or nothing, it wrongly grew the conductor in 11 (4 with that crowding), and nothing in 14. With O₂ or O₃ as the only co-reactant, all 12 processes of Co, Cu, Ni and W really gave oxides, but it gave the metal in 7. It was off by a mean 122 K (23% of the absolute temperature; +89 K with its sign) in 11 lowest reported temperatures of growth, most of all on the nitrides, against 79 K for guessing their median. In 11 temperatures of decomposition, many only bounds and none on Cu or Ni, it was off by 264 K (51%; +264 K), or 135 K (26%; +84 K) with graphite, against 66 K. Those figures count as 650 °C the 2 that didn't grow below that, and the 7 that didn't decompose (1 with graphite)."], "members": [{"member": "Al(C2H5)3", "note": "The precursor's carbon has no sink in the model's main runs, so any that stays shuts the face, and limits the growth by assumption. A lack of deposition by the precursor alone, or a window's upper end, is therefore no sign that it's stable. In the other limit, if its carbon can also become graphite with no barrier, which may be too easy, the precursor alone still stops up to 650 °C in rev-vdW-DF2. Other residues, or fragments that don't reach bare C, can still shut the face, so that is no sign of stability either. Near or below the simulated amounts of O*, DFT's layers rebuild the face or react, so their saturation is unsure, and a real face may go on reacting.", "rev-vdW-DF2": 0.0, "r²SCAN+rVV10": 0.0, "optB88-vdW": 0.0, "RPBE": 0.0}, {"member": "Al(CH3)2Cl and then H2", "note": "The precursor's carbon has no sink in the model's main runs, so any that stays shuts the face, and limits the growth by assumption. A lack of deposition by the precursor alone, or a window's upper end, is therefore no sign that it's stable. In the other limit, if its carbon can also become graphite with no barrier, which may be too easy, the precursor alone still stops up to 650 °C in rev-vdW-DF2. Other residues, or fragments that don't reach bare C, can still shut the face, so that is no sign of stability either. At 75 and 225 to 250 °C in rev-vdW-DF2; 175 to 200 and 250 to 275 °C in r²SCAN+rVV10; 150 to 175 and 325 to 350 °C in optB88-vdW the cycles don't settle, but swing, and their mean is given. Such swings need the model's uniform layer, and may not be real. Near or below the simulated amounts of O*, DFT's layers rebuild the face or react, so their saturation is unsure, and a real face may go on reacting.", "rev-vdW-DF2": 0.0, "r²SCAN+rVV10": 0.0, "optB88-vdW": 0.0, "RPBE": 0.0}, {"member": "Al(CH3)3", "note": "The precursor's carbon has no sink in the model's main runs, so any that stays shuts the face, and limits the growth by assumption. A lack of deposition by the precursor alone, or a window's upper end, is therefore no sign that it's stable. In the other limit, if its carbon can also become graphite with no barrier, which may be too easy, the precursor alone still stops up to 650 °C in rev-vdW-DF2. Other residues, or fragments that don't reach bare C, can still shut the face, so that is no sign of stability either. At 350 to 400 °C in r²SCAN+rVV10; 225 °C in optB88-vdW the cycles don't settle, but swing, and their mean is given. Such swings need the model's uniform layer, and may not be real. Near or below the simulated amounts of O*, DFT's layers rebuild the face or react, so their saturation is unsure, and a real face may go on reacting.", "rev-vdW-DF2": 0.0, "r²SCAN+rVV10": 0.0, "optB88-vdW": 0.0, "RPBE": 0.0}, {"member": "Al(CH3)3 and then H2", "note": "The precursor's carbon has no sink in the model's main runs, so any that stays shuts the face, and limits the growth by assumption. A lack of deposition by the precursor alone, or a window's upper end, is therefore no sign that it's stable. In the other limit, if its carbon can also become graphite with no barrier, which may be too easy, the precursor alone still stops up to 650 °C in rev-vdW-DF2. Other residues, or fragments that don't reach bare C, can still shut the face, so that is no sign of stability either. Growth counts as self-limited at 400 and 475 °C in rev-vdW-DF2; 475 to 550 °C in optB88-vdW, but may not be saturated, since at up to 100 K less the deposit rises steeply with a longer dose. At 175 to 200 and 275 to 300 °C in rev-vdW-DF2; 150 to 175 and 225 to 400 °C in optB88-vdW the cycles don't settle, but swing, and their mean is given. Such swings need the model's uniform layer, and may not be real. Near or below the simulated amounts of O*, DFT's layers rebuild the face or react, so their saturation is unsure, and a real face may go on reacting.", "rev-vdW-DF2": 0.0, "r²SCAN+rVV10": 0.0, "optB88-vdW": 0.0, "RPBE": 0.0}, {"member": "Al(CH3CH(CH2)CH3)3", "note": "The precursor's carbon has no sink in the model's main runs, so any that stays shuts the face, and limits the growth by assumption. A lack of deposition by the precursor alone, or a window's upper end, is therefore no sign that it's stable. In the other limit, if its carbon can also become graphite with no barrier, which may be too easy, the precursor alone still stops up to 650 °C in rev-vdW-DF2. Other residues, or fragments that don't reach bare C, can still shut the face, so that is no sign of stability either. Near or below the simulated amounts of O*, DFT's layers rebuild the face or react, so their saturation is unsure, and a real face may go on reacting.", "rev-vdW-DF2": 0.0, "r²SCAN+rVV10": 0.0, "optB88-vdW": 0.0, "RPBE": 0.0}, {"member": "Al(N(CH3)2)3 and then H2", "note": "The precursor's carbon has no sink in the model's main runs, so any that stays shuts the face, and limits the growth by assumption. A lack of deposition by the precursor alone, or a window's upper end, is therefore no sign that it's stable. In the other limit, if its carbon can also become graphite with no barrier, which may be too easy, the precursor alone still stops up to 650 °C in rev-vdW-DF2. Other residues, or fragments that don't reach bare C, can still shut the face, so that is no sign of stability either. At 325 to 400 °C in rev-vdW-DF2; 200 to 225 and 325 to 400 °C in r²SCAN+rVV10 the cycles don't settle, but swing, and their mean is given. Such swings need the model's uniform layer, and may not be real. In rev-vdW-DF2 at 400 °C a dose converts or removes nearly all of the main solid in the one layer within reach, so with a deeper reach it might go on. Near or below the simulated amounts of O*, DFT's layers rebuild the face or react, so their saturation is unsure, and a real face may go on reacting.", "rev-vdW-DF2": 0.0, "r²SCAN+rVV10": 0.0, "optB88-vdW": 0.0, "RPBE": 0.0}, {"member": "AlCl3 and then H2", "note": "The precursor's carbon has no sink in the model's main runs, so any that stays shuts the face, and limits the growth by assumption. A lack of deposition by the precursor alone, or a window's upper end, is therefore no sign that it's stable. In the other limit, if its carbon can also become graphite with no barrier, which may be too easy, the precursor alone still stops up to 650 °C in rev-vdW-DF2. Other residues, or fragments that don't reach bare C, can still shut the face, so that is no sign of stability either. Near or below the simulated amounts of O*, DFT's layers rebuild the face or react, so their saturation is unsure, and a real face may go on reacting.", "rev-vdW-DF2": 0.0, "r²SCAN+rVV10": 0.0, "optB88-vdW": 0.0, "RPBE": 0.0}, {"member": "AlH(CH3)2", "note": "The precursor's carbon has no sink in the model's main runs, so any that stays shuts the face, and limits the growth by assumption. A lack of deposition by the precursor alone, or a window's upper end, is therefore no sign that it's stable. In the other limit, if its carbon can also become graphite with no barrier, which may be too easy, the precursor alone still stops up to 650 °C in rev-vdW-DF2. Other residues, or fragments that don't reach bare C, can still shut the face, so that is no sign of stability either. Near or below the simulated amounts of O*, DFT's layers rebuild the face or react, so their saturation is unsure, and a real face may go on reacting.", "rev-vdW-DF2": 0.0, "r²SCAN+rVV10": 0.0, "optB88-vdW": 0.0, "RPBE": 0.0}, {"member": "AlH3(N(CH3)3)", "note": "The precursor's carbon has no sink in the model's main runs, so any that stays shuts the face, and limits the growth by assumption. A lack of deposition by the precursor alone, or a window's upper end, is therefore no sign that it's stable. In the other limit, if its carbon can also become graphite with no barrier, which may be too easy, the precursor alone still stops up to 650 °C in rev-vdW-DF2. Other residues, or fragments that don't reach bare C, can still shut the face, so that is no sign of stability either. In rev-vdW-DF2 at 325 and 400 °C a dose converts or removes nearly all of the main solid in the one layer within reach, so with a deeper reach it might go on. Near or below the simulated amounts of O*, DFT's layers rebuild the face or react, so their saturation is unsure, and a real face may go on reacting.", "rev-vdW-DF2": 0.0, "r²SCAN+rVV10": 0.0, "optB88-vdW": 0.0, "RPBE": 0.0}, {"member": "AlI3 and then H2", "note": "The precursor's carbon has no sink in the model's main runs, so any that stays shuts the face, and limits the growth by assumption. A lack of deposition by the precursor alone, or a window's upper end, is therefore no sign that it's stable. In the other limit, if its carbon can also become graphite with no barrier, which may be too easy, the precursor alone still stops up to 650 °C in rev-vdW-DF2. Other residues, or fragments that don't reach bare C, can still shut the face, so that is no sign of stability either. Near or below the simulated amounts of O*, DFT's layers rebuild the face or react, so their saturation is unsure, and a real face may go on reacting.", "rev-vdW-DF2": 0.0, "r²SCAN+rVV10": 0.0, "optB88-vdW": 0.0, "RPBE": 0.0}], "agreement": {"margin": 25.0, "all methods but RPBE": {"on_each_member's_sign": {"agree": 0, "disagree": 0, "too_close_to_tell": 10}, "on_each_pair's_order": {"agree": 0, "disagree": 0, "too_close_to_tell": 45}}, "all methods": {"on_each_member's_sign": {"agree": 0, "disagree": 0, "too_close_to_tell": 10}, "on_each_pair's_order": {"agree": 0, "disagree": 0, "too_close_to_tell": 45}}, "r²SCAN+rVV10 against rev-vdW-DF2": {"on_each_member's_sign": {"agree": 0, "disagree": 0, "too_close_to_tell": 10}, "on_each_pair's_order": {"agree": 0, "disagree": 0, "too_close_to_tell": 45}, "mean_difference": 0.0, "mean_absolute_difference_as_percent_of_the_mean_size": null, "mean_absolute_difference_in_changes_between_members_as_percent_of_their_mean_size": null}, "optB88-vdW against rev-vdW-DF2": {"on_each_member's_sign": {"agree": 0, "disagree": 0, "too_close_to_tell": 10}, "on_each_pair's_order": {"agree": 0, "disagree": 0, "too_close_to_tell": 45}, "mean_difference": 0.0, "mean_absolute_difference_as_percent_of_the_mean_size": null, "mean_absolute_difference_in_changes_between_members_as_percent_of_their_mean_size": null}, "RPBE against rev-vdW-DF2": {"on_each_member's_sign": {"agree": 0, "disagree": 0, "too_close_to_tell": 10}, "on_each_pair's_order": {"agree": 0, "disagree": 0, "too_close_to_tell": 45}, "mean_difference": 0.0, "mean_absolute_difference_as_percent_of_the_mean_size": null, "mean_absolute_difference_in_changes_between_members_as_percent_of_their_mean_size": null}}}]}